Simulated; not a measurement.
{"series": "The Σ25 (430)[001] symmetric tilt boundary in fluorite crystals", "what_changes": "the crystal", "about": "These values are gathered from the members' own records, and the series may have further members that aren't given here. A pair of members is compared in the methods that have both. The methods disagree on it if two put it in opposite orders, each by more than any stated margin, and it's otherwise too close to tell if one is within that margin. Signs are counted likewise. A percentage is null where the mean size is within the margin. Agreement between methods doesn't show that they're right.", "quantities": [{"quantity": "the boundary's energy, in J/m²", "methods_and_checks": ["DFT at 0 K in the DFT code, on the lowest form that a search with potentials found, but for any that was set aside. r²SCAN relaxed it, and PBEsol and RPBE are single points, scaled to their own bulk volumes. The boundary has the crystal's own composition. The parted faces keep the boundary's repeat, with no larger reconstruction, and may keep part of the boundary. A larger repeat or a further search may find a weaker cut. Our energies of conducting compounds' boundaries have no lab check, as we found no usable measurement."], "members": [{"member": "CoSi2", "note": "So one of another composition may be lower. Few or none of the search's random starts led straight to this form, so a lower one may well exist. The grains are distorted even in their middles (an atom's neighbours lie up to 0.20 Å from their places), so the two boundaries interact. ", "r²SCAN": 0.959, "PBEsol": 0.893, "RPBE": 0.807}, {"member": "NiSi2", "note": "With all its atoms free, the cleaved cell's thin grains or its second boundary changed, and r²SCAN's work of separation was 1.78 J/m². So the half of it around that boundary was held, which can leave the work a few per cent high. The grains are distorted even in their middles (an atom's neighbours lie up to 0.15 Å from their places), so the two boundaries interact. ", "r²SCAN": 0.871, "PBEsol": 0.854, "RPBE": 0.731}], "agreement": {"margin": 0.02, "all methods": {"on_each_member's_sign": {"agree": 2, "disagree": 0}, "on_each_pair's_order": {"agree": 1, "disagree": 0}}, "PBEsol against r²SCAN": {"on_each_member's_sign": {"agree": 2, "disagree": 0}, "on_each_pair's_order": {"agree": 1, "disagree": 0}, "mean_difference": -0.0415, "mean_absolute_difference_as_percent_of_the_mean_size": 4.5, "mean_absolute_difference_in_changes_between_members_as_percent_of_their_mean_size": 55.7}, "RPBE against r²SCAN": {"on_each_member's_sign": {"agree": 2, "disagree": 0}, "on_each_pair's_order": {"agree": 1, "disagree": 0}, "mean_difference": -0.146, "mean_absolute_difference_as_percent_of_the_mean_size": 16.0, "mean_absolute_difference_in_changes_between_members_as_percent_of_their_mean_size": 13.6}}}, {"quantity": "the work of separation, in J/m²", "methods_and_checks": ["DFT at 0 K in the DFT code, on the lowest form that a search with potentials found, but for any that was set aside. r²SCAN relaxed it, and PBEsol and RPBE are single points, scaled to their own bulk volumes. The boundary has the crystal's own composition. The parted faces keep the boundary's repeat, with no larger reconstruction, and may keep part of the boundary. A larger repeat or a further search may find a weaker cut. Our energies of conducting compounds' boundaries have no lab check, as we found no usable measurement."], "members": [{"member": "CoSi2", "note": "So one of another composition may be lower. Few or none of the search's random starts led straight to this form, so a lower one may well exist. The grains are distorted even in their middles (an atom's neighbours lie up to 0.20 Å from their places), so the two boundaries interact. ", "r²SCAN": 3.01, "PBEsol": 3.19, "RPBE": 2.37}, {"member": "NiSi2", "note": "With all its atoms free, the cleaved cell's thin grains or its second boundary changed, and r²SCAN's work of separation was 1.78 J/m². So the half of it around that boundary was held, which can leave the work a few per cent high. The grains are distorted even in their middles (an atom's neighbours lie up to 0.15 Å from their places), so the two boundaries interact. ", "r²SCAN": 1.84, "PBEsol": 2.09, "RPBE": 1.39}], "agreement": {"margin": 0.04, "all methods": {"on_each_member's_sign": {"agree": 2, "disagree": 0}, "on_each_pair's_order": {"agree": 1, "disagree": 0}}, "PBEsol against r²SCAN": {"on_each_member's_sign": {"agree": 2, "disagree": 0}, "on_each_pair's_order": {"agree": 1, "disagree": 0}, "mean_difference": 0.215, "mean_absolute_difference_as_percent_of_the_mean_size": 8.9, "mean_absolute_difference_in_changes_between_members_as_percent_of_their_mean_size": 6.0}, "RPBE against r²SCAN": {"on_each_member's_sign": {"agree": 2, "disagree": 0}, "on_each_pair's_order": {"agree": 1, "disagree": 0}, "mean_difference": -0.545, "mean_absolute_difference_as_percent_of_the_mean_size": 22.5, "mean_absolute_difference_in_changes_between_members_as_percent_of_their_mean_size": 16.2}}}, {"quantity": "the excess volume, in Å³/Å²", "methods_and_checks": ["DFT at 0 K in the DFT code, on the lowest form that a search with potentials found, but for any that was set aside. r²SCAN relaxed it, and PBEsol and RPBE are single points, scaled to their own bulk volumes. The boundary has the crystal's own composition. The parted faces keep the boundary's repeat, with no larger reconstruction, and may keep part of the boundary. A larger repeat or a further search may find a weaker cut. Our energies of conducting compounds' boundaries have no lab check, as we found no usable measurement."], "members": [{"member": "CoSi2", "note": "So one of another composition may be lower. Few or none of the search's random starts led straight to this form, so a lower one may well exist. The grains are distorted even in their middles (an atom's neighbours lie up to 0.20 Å from their places), so the two boundaries interact. ", "r²SCAN": -0.07}, {"member": "NiSi2", "note": "With all its atoms free, the cleaved cell's thin grains or its second boundary changed, and r²SCAN's work of separation was 1.78 J/m². So the half of it around that boundary was held, which can leave the work a few per cent high. The grains are distorted even in their middles (an atom's neighbours lie up to 0.15 Å from their places), so the two boundaries interact. ", "r²SCAN": 0.16}]}]}